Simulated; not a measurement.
{"material": "R-3m MgB₉N(0001) on P4₂/mnm TiO₂(101)", "family": "junctions of semiconductors and insulators", "design": {"substrate": "TiO2", "film": "MgB9N", "fit": 1}, "method": "One abrupt interface between two stoichiometric slabs in vacuum, at 0 K, with the film strained to the substrate. Indices are on the axes of each space group's standard setting. Each crystal was relaxed beforehand in r²SCAN+rVV10 in VASP. The learned potential PET-MAD ranked its faces and endings, and with D3 chose the arrangement, and but for magnetic metals and some other magnets set the film's thinning and inner displacements and each slab's far face, which DFT holds as they are. r²SCAN+rVV10 in our DFT code (PAW, 480 eV, dipole correction) relaxed up to 6 Å on each side of the interface, and the same atoms of each slab alone, for up to three pairs of endings. The values are those of the pair with the highest work of separation less the cost of its two cuts, which is the potential's less what the bare slabs gain in DFT. Band edges are those of the unstrained bulk crystals in HSE06, plus any spin–orbit shift from r²SCAN in VASP, lined up by the atoms' potentials in each slab's middle, and followed to the interface along any field there.", "check_against_measurements": {"summary": "The valence offsets were compared with published measurements on 103 pairs, whatever face was measured, and the conduction offsets on 40, many of them derived from measured gaps. They were 0.91 and 0.93 eV off (root mean square). Half of the valence offsets were within 0.38 eV, but 19 missed by over 1 eV, and the worst by 3.9 eV. Sorted afterwards, those with a face that is said to be made neutral by a partly filled plane, or with a warning of a field, did no better than predicting no change, and those with a gap of over 6 eV were about 1.2 eV off. The work and the dipole are unchecked. About a fifth of the library was added after this comparison: most of its magnets, ordered alloys and semimetals, every crystal of over 24 atoms, and those with Pr, Nd or a noble gas.", "properties": {"valence offset": {"bar": "missed, with a mean error in a change of 0.92 eV, against a bar of 0.35 and 1.76 for predicting no change", "least_change_taken_as_resolved": "0.95 eV"}, "conduction offset": {"bar": "missed, with a mean error in a change of 0.70 eV, against a bar of 0.35 and 1.42 for predicting no change", "least_change_taken_as_resolved": "0.95 eV"}}}, "known_limit": "Our DFT code often warns that a k-mesh, which is shifted off Γ, lacks the crystal's symmetry. For 107 bulk crystals with that warning, the HSE06 gaps were within 0.1 eV of VASP's. Its effect on the slabs is untested.", "warnings": ["Nothing tests how far the two crystals would react in time, or whether this interface could be grown. Other faces, endings or oxygen contents can give very different values."], "caution": "Some of these results are doubtful; see the notes after them.", "substrate": {"formula": "TiO2", "space_group": "P4_2/mnm", "lattice_lengths_A": [4.587, 4.587, 2.957], "face": "(101)", "cells_in_the_ending": 1, "outer_planes_before_relaxing": "O₂, Ti₂ at 0.8 Å, O₂ at 1.5 Å, O₂ at 2.5 Å", "on_the_relaxed_bare_face": "each element's outermost atom lies at a depth of 0.0 Å for O and 0.8 Å for Ti", "hse06_gap_eV": 3.37, "r2scan_rvv10_gap_without_spin_orbit_coupling_eV": 2.21, "spin_orbit_coupling_included": false, "bare_ionisation_energy_eV": 7.54, "bare_electron_affinity_eV": 4.16}, "film": {"formula": "MgB9N", "space_group": "R-3m", "lattice_lengths_A": [5.476, 5.476, 19.963], "face": "(0001)", "cells_in_the_ending": 1, "outer_planes_before_relaxing": "MgB₃, B₃ at 1.4 Å, N at 2.1 Å, B₃ at 2.4 Å", "on_the_relaxed_bare_face": "each element's outermost atom lies at a depth of 0.0 Å for B, 0.1 Å for Mg and 2.2 Å for N", "note": "The lattice lengths are the unstrained crystal's, and the bare levels the strained film's.", "hse06_gap_eV": 2.35, "r2scan_rvv10_gap_without_spin_orbit_coupling_eV": 1.86, "spin_orbit_coupling_included": false, "bare_ionisation_energy_eV": 5.28, "bare_electron_affinity_eV": 2.93}, "fit": "2 cells of MgB₉N(0001) on 2 of TiO₂(101), with [1-210] along [10-1], in 50.1 Å² and 228 atoms; the film is strained by −0.3% and −3.3% in the plane and +1.1% along its normal", "values": {"valence_offset_eV": 1.98, "conduction_offset_eV": 0.96, "work_of_separation_J_per_m2": 2.08, "shortest_distance_across_A": 1.41, "interface_dipole_eV": -0.27, "alignment": "staggered (type II), with the lower conduction edge in TiO₂ and the higher valence edge in MgB₉N"}, "standard_errors": {}, "definitions": {"valence_offset_eV": "The film's valence edge less the substrate's.", "conduction_offset_eV": "The film's conduction edge less the substrate's.", "work_of_separation_J_per_m2": "The energy to part the interface into two relaxed slabs, with the film still strained.", "shortest_distance_across_A": "The shortest distance between an atom of the substrate and one of the film.", "interface_dipole_eV": "How far joining raises the film's levels against the substrate's, from where a common vacuum level puts them."}, "search": ["the learned potential PET-MAD, with D3's dispersion, relaxed 32 placings, and has a work of separation of 2.50 J/m² for this one", "TiO₂ ends, before relaxing and in one cell of its face, in O₂, Ti₂ at 0.8 Å, O₂ at 1.5 Å, O₂ at 2.5 Å", "MgB₉N ends, before relaxing and in one cell of its face, in MgB₃, B₃ at 1.4 Å, N at 2.1 Å, B₃ at 2.4 Å"], "other_endings": [], "bonding": "shortest distance across 1.41 Å (B–O, the film's atom first); contacts within 1.17 times their covalent radii and 0.7 Å of both atoms' shortest: B–O 8.0 per nm² at 1.41–1.49 Å, Mg–O 2.0 per nm² at 2.10 Å, B–Ti 4.0 per nm² at 2.20–2.22 Å, Mg–Ti 2.0 per nm² at 2.95 Å", "structure": {"cell_A": [[0.0, 5.458, 0.0], [-9.175, 0.0, 0.0], [0.0, 0.0, 53.76]], "symbols": "O O Ti Ti O O O O Ti Ti O O O O Ti Ti O O O O Ti Ti O O O O Ti Ti O O O O Ti Ti O O O O Ti Ti O O O O Ti Ti O O O O Ti Ti O O O O Ti Ti O O O O Ti Ti O O O O Ti Ti O O O O Ti Ti O O O O Ti Ti O O O O Ti Ti O O O O Ti Ti O O Mg B B B B B B N B B B B B B N B B B B B B Mg Mg B B B B B B N B B B B B B N B B B B B B Mg Mg B B B B B B N B B B B B B N B B B B B B Mg Mg B B B B B B N B B B B B B N B B B B B B Mg Mg B B B B B B N B B B B B B N B B B B B B Mg Mg B B B B B B N B B B B B B N B B B B B B Mg", "substrate_atoms": 96, "positions_from_the_learned_potential_A": [[-3.26, 4.52, 7.34], [-3.63, 1.8, 7.34], [-4.36, 0.34, 8.14], [-2.52, 3.07, 8.14], [-1.39, 1.43, 8.78], [-0.9, 4.16, 8.78], [-3.22, 2.94, 9.81], [-3.66, 0.21, 9.81], [-4.69, 4.09, 10.49], [-2.19, 1.36, 10.49], [-1.38, 5.3, 11.28], [-0.91, 2.57, 11.28], [-3.18, 1.35, 12.25], [-3.7, 4.08, 12.25], [-4.59, 2.55, 13.02], [-2.29, 5.28, 13.02], [-1.4, 3.73, 13.77], [-0.9, 1.0, 13.77], [-3.19, 5.24, 14.75], [-3.69, 2.51, 14.75], [-4.59, 0.95, 15.5], [-2.29, 3.68, 15.5], [-1.4, 2.12, 16.26], [-0.9, 4.85, 16.26], [-3.19, 3.63, 17.23], [-3.69, 0.91, 17.23], [-4.59, 4.81, 17.99], [-2.29, 2.08, 17.99], [-1.4, 0.52, 18.75], [-0.9, 3.25, 18.75], [-3.19, 2.03, 19.72], [-3.69, 4.76, 19.72], [-4.59, 3.2, 20.48], [-2.29, 0.48, 20.48], [-1.4, 4.39, 21.3], [-0.88, 1.64, 21.27], [-3.26, 0.43, 22.2], [-3.7, 3.14, 22.25], [-4.71, 1.59, 23.0], [-2.43, 4.37, 22.88], [-1.24, 2.9, 23.65], [-1.07, 0.19, 23.79], [-3.19, 4.12, 24.78], [-3.59, 1.47, 24.7], [-4.39, 5.36, 25.54], [-2.12, 2.51, 25.12], [-1.1, 1.44, 26.34], [-1.18, 3.94, 26.36], [-7.84, 4.52, 7.34], [-8.21, 1.8, 7.34], [-8.95, 0.34, 8.14], [-7.11, 3.07, 8.14], [-5.98, 1.43, 8.78], [-5.49, 4.16, 8.78], [-7.81, 2.94, 9.81], [-8.25, 0.21, 9.81], [-0.11, 4.09, 10.49], [-6.77, 1.36, 10.49], [-5.97, 5.3, 11.28], [-5.5, 2.57, 11.28], [-7.77, 1.35, 12.25], [-8.28, 4.08, 12.25], [0.0, 2.55, 13.02], [-6.88, 5.28, 13.02], [-5.98, 3.73, 13.77], [-5.49, 1.0, 13.77], [-7.78, 5.24, 14.75], [-8.28, 2.51, 14.75], [0.0, 0.95, 15.5], [-6.88, 3.68, 15.5], [-5.98, 2.12, 16.26], [-5.49, 4.85, 16.26], [-7.78, 3.63, 17.23], [-8.28, 0.91, 17.23], [0.0, 4.81, 17.99], [-6.88, 2.08, 17.99], [-5.98, 0.52, 18.75], [-5.49, 3.25, 18.75], [-7.78, 2.03, 19.72], [-8.28, 4.76, 19.72], [0.0, 3.2, 20.48], [-6.88, 0.48, 20.48], [-5.95, 4.39, 21.31], [-5.53, 1.67, 21.3], [-7.79, 0.37, 22.25], [-8.2, 3.12, 22.21], [-9.04, 1.61, 22.86], [-6.78, 4.32, 23.02], [-5.93, 2.83, 23.88], [-5.53, 0.09, 23.8], [-7.9, 4.24, 24.79], [-8.23, 1.43, 24.74], [-0.16, 5.33, 25.29], [-7.04, 2.6, 25.55], [-5.87, 1.23, 26.43], [-5.73, 4.15, 26.41], [-1.42, 0.06, 46.42], [-3.98, 0.88, 46.33], [-3.99, 4.73, 46.31], [-5.37, 0.08, 46.32], [-3.43, 1.93, 45.15], [-3.44, 3.67, 45.15], [-1.94, 2.8, 45.14], [-1.43, 0.07, 44.35], [-2.12, 4.24, 44.06], [-2.12, 1.36, 44.06], [-4.56, 2.8, 44.06], [-3.75, 1.35, 43.44], [-3.75, 4.24, 43.44], [-5.89, 0.07, 43.44], [-4.44, 0.07, 43.09], [-2.43, 3.68, 42.39], [-2.43, 1.92, 42.39], [-3.94, 2.8, 42.4], [-1.92, 4.65, 41.12], [-1.92, 0.94, 41.12], [-5.02, 2.8, 41.12], [-4.48, 0.07, 41.01], [-2.95, 2.8, 39.78], [-5.5, 3.67, 39.67], [-5.51, 1.93, 39.66], [-2.41, 0.07, 39.66], [-4.98, 4.65, 38.38], [-4.99, 0.95, 38.38], [-3.47, 0.07, 38.38], [-2.97, 2.8, 37.7], [-3.66, 1.51, 37.35], [-3.66, 4.08, 37.35], [-1.53, 2.8, 37.35], [-5.29, 4.08, 36.7], [-5.29, 1.52, 36.7], [-2.84, 0.07, 36.71], [-5.98, 2.8, 36.35], [-3.97, 0.95, 35.67], [-3.97, 4.65, 35.67], [-5.48, 0.07, 35.68], [-3.45, 1.93, 34.39], [-3.45, 3.67, 34.39], [-1.96, 2.8, 34.39], [-6.01, 2.8, 34.28], [-4.48, 0.07, 33.05], [-2.45, 3.67, 32.94], [-2.45, 1.93, 32.93], [-3.94, 2.8, 32.94], [-1.92, 4.66, 31.67], [-1.93, 0.96, 31.65], [-5.02, 2.8, 31.66], [-4.51, 0.07, 30.97], [-5.2, 4.24, 30.63], [-5.21, 1.35, 30.62], [-3.06, 0.08, 30.61], [-2.24, 4.1, 30.02], [-2.24, 1.52, 29.96], [-4.38, 2.79, 30.02], [-2.94, 2.81, 29.7], [-5.5, 3.66, 28.97], [-5.5, 1.93, 28.95], [-2.48, 0.1, 28.9], [-4.93, 4.38, 27.56], [-4.98, 1.15, 27.55], [-3.68, 0.1, 27.63], [-2.67, 3.43, 27.78], [-6.01, 2.79, 46.42], [-8.57, 3.61, 46.33], [-8.58, 2.0, 46.31], [-0.78, 2.81, 46.32], [-8.02, 4.66, 45.15], [-8.02, 0.94, 45.15], [-6.53, 0.07, 45.14], [-6.02, 2.8, 44.35], [-6.71, 1.51, 44.06], [-6.71, 4.09, 44.06], [-9.15, 0.07, 44.06], [-8.34, 4.08, 43.44], [-8.34, 1.51, 43.44], [-1.3, 2.8, 43.44], [-9.03, 2.8, 43.09], [-7.02, 0.95, 42.39], [-7.02, 4.65, 42.39], [-8.53, 0.07, 42.4], [-6.51, 1.93, 41.12], [-6.5, 3.67, 41.12], [-0.43, 0.08, 41.12], [-9.06, 2.8, 41.01], [-7.54, 0.07, 39.78], [-0.92, 0.94, 39.67], [-0.92, 4.66, 39.66], [-6.99, 2.8, 39.66], [-0.39, 1.92, 38.38], [-0.4, 3.68, 38.38], [-8.06, 2.8, 38.38], [-7.56, 0.07, 37.7], [-8.25, 4.24, 37.35], [-8.25, 1.35, 37.35], [-6.11, 0.07, 37.35], [-0.7, 1.36, 36.7], [-0.71, 4.25, 36.7], [-7.43, 2.8, 36.71], [-1.4, 0.07, 36.35], [-8.56, 3.68, 35.67], [-8.56, 1.92, 35.67], [-0.89, 2.8, 35.68], [-8.03, 4.65, 34.39], [-8.03, 0.94, 34.39], [-6.55, 0.08, 34.39], [-1.42, 0.07, 34.28], [-9.07, 2.8, 33.05], [-7.03, 0.94, 32.94], [-7.04, 4.66, 32.93], [-8.52, 0.07, 32.94], [-6.52, 1.92, 31.66], [-6.53, 3.67, 31.66], [-0.41, 0.08, 31.64], [-9.1, 2.8, 30.96], [-0.61, 1.51, 30.59], [-0.61, 4.09, 30.61], [-7.66, 2.79, 30.61], [-6.83, 1.35, 29.97], [-6.84, 4.24, 29.99], [-8.97, 0.07, 29.97], [-7.52, 0.06, 29.64], [-0.91, 0.95, 28.91], [-0.92, 4.65, 28.92], [-7.06, 2.79, 28.92], [-0.29, 1.74, 27.53], [-0.3, 3.79, 27.55], [-8.13, 2.79, 27.6], [-7.26, 5.3, 27.58]], "relaxed_positions_A": [[-3.26, 4.52, 7.34], [-3.63, 1.8, 7.34], [-4.36, 0.34, 8.14], [-2.52, 3.07, 8.14], [-1.39, 1.43, 8.78], [-0.9, 4.16, 8.78], [-3.22, 2.94, 9.81], [-3.66, 0.21, 9.81], [-4.69, 4.09, 10.49], [-2.19, 1.36, 10.49], [-1.38, 5.3, 11.28], [-0.91, 2.57, 11.28], [-3.18, 1.35, 12.25], [-3.7, 4.08, 12.25], [-4.59, 2.55, 13.02], [-2.29, 5.28, 13.02], [-1.4, 3.73, 13.77], [-0.9, 1.0, 13.77], [-3.19, 5.24, 14.75], [-3.69, 2.51, 14.75], [-4.59, 0.95, 15.5], [-2.29, 3.68, 15.5], [-1.4, 2.12, 16.26], [-0.9, 4.85, 16.26], [-3.19, 3.63, 17.23], [-3.69, 0.91, 17.23], [-4.59, 4.81, 17.99], [-2.29, 2.08, 17.99], [-1.4, 0.52, 18.75], [-0.9, 3.25, 18.75], [-3.19, 2.03, 19.72], [-3.69, 4.76, 19.72], [-4.59, 3.2, 20.48], [-2.29, 0.48, 20.48], [-1.4, 4.4, 21.27], [-0.89, 1.65, 21.22], [-3.25, 0.46, 22.17], [-3.7, 3.16, 22.21], [-4.73, 1.59, 23.01], [-2.42, 4.41, 22.89], [-1.28, 2.88, 23.61], [-1.07, 0.16, 23.8], [-3.23, 4.16, 24.72], [-3.6, 1.5, 24.66], [-4.45, 5.43, 25.59], [-2.17, 2.59, 25.1], [-1.14, 1.5, 26.32], [-1.23, 3.98, 26.35], [-7.84, 4.52, 7.34], [-8.21, 1.8, 7.34], [-8.95, 0.34, 8.14], [-7.11, 3.07, 8.14], [-5.98, 1.43, 8.78], [-5.49, 4.16, 8.78], [-7.81, 2.94, 9.81], [-8.25, 0.21, 9.81], [-0.11, 4.09, 10.49], [-6.77, 1.36, 10.49], [-5.97, 5.3, 11.28], [-5.5, 2.57, 11.28], [-7.77, 1.35, 12.25], [-8.28, 4.08, 12.25], [0.0, 2.55, 13.02], [-6.88, 5.28, 13.02], [-5.98, 3.73, 13.77], [-5.49, 1.0, 13.77], [-7.78, 5.24, 14.75], [-8.28, 2.51, 14.75], [0.0, 0.95, 15.5], [-6.88, 3.68, 15.5], [-5.98, 2.12, 16.26], [-5.49, 4.85, 16.26], [-7.78, 3.63, 17.23], [-8.28, 0.91, 17.23], [0.0, 4.81, 17.99], [-6.88, 2.08, 17.99], [-5.98, 0.52, 18.75], [-5.49, 3.25, 18.75], [-7.78, 2.03, 19.72], [-8.28, 4.76, 19.72], [0.0, 3.2, 20.48], [-6.88, 0.48, 20.48], [-5.97, 4.39, 21.27], [-5.53, 1.67, 21.27], [-7.81, 0.37, 22.21], [-8.23, 3.11, 22.2], [-9.09, 1.54, 22.87], [-6.79, 4.27, 23.01], [-5.93, 2.82, 23.82], [-5.54, 0.08, 23.78], [-7.9, 4.26, 24.74], [-8.23, 1.48, 24.65], [-0.08, 5.38, 25.39], [-7.12, 2.62, 25.61], [-5.82, 1.31, 26.4], [-5.75, 4.17, 26.39], [-1.39, 0.1, 46.44], [-3.95, 0.92, 46.35], [-3.96, 4.77, 46.33], [-5.34, 0.12, 46.34], [-3.4, 1.97, 45.16], [-3.41, 3.71, 45.16], [-1.91, 2.84, 45.15], [-1.4, 0.11, 44.37], [-2.1, 4.28, 44.08], [-2.1, 1.4, 44.08], [-4.54, 2.84, 44.08], [-3.72, 1.4, 43.46], [-3.72, 4.28, 43.46], [-5.86, 0.11, 43.46], [-4.41, 0.11, 43.11], [-2.41, 3.72, 42.41], [-2.41, 1.96, 42.41], [-3.91, 2.84, 42.42], [-1.89, 4.7, 41.13], [-1.89, 0.98, 41.13], [-4.99, 2.85, 41.14], [-4.45, 0.12, 41.02], [-2.92, 2.84, 39.79], [-5.48, 3.71, 39.68], [-5.48, 1.97, 39.68], [-2.38, 0.11, 39.68], [-4.95, 4.69, 38.4], [-4.96, 1.0, 38.4], [-3.45, 0.12, 38.39], [-2.94, 2.84, 37.72], [-3.64, 1.56, 37.37], [-3.63, 4.12, 37.37], [-1.5, 2.85, 37.36], [-5.26, 4.13, 36.72], [-5.27, 1.56, 36.72], [-2.81, 0.11, 36.72], [-5.95, 2.84, 36.37], [-3.94, 0.99, 35.68], [-3.94, 4.69, 35.69], [-5.45, 0.11, 35.69], [-3.42, 1.97, 34.4], [-3.42, 3.71, 34.4], [-1.93, 2.85, 34.41], [-5.98, 2.84, 34.29], [-4.45, 0.11, 33.06], [-2.42, 3.71, 32.95], [-2.43, 1.97, 32.95], [-3.91, 2.84, 32.95], [-1.89, 4.71, 31.69], [-1.9, 1.0, 31.67], [-4.99, 2.84, 31.68], [-4.49, 0.11, 31.0], [-5.18, 4.28, 30.65], [-5.18, 1.39, 30.64], [-3.04, 0.12, 30.65], [-2.22, 4.14, 30.05], [-2.22, 1.56, 29.98], [-4.36, 2.84, 30.03], [-2.91, 2.85, 29.72], [-5.47, 3.7, 28.99], [-5.47, 1.97, 28.97], [-2.49, 0.13, 28.95], [-4.94, 4.38, 27.53], [-4.97, 1.22, 27.52], [-3.68, 0.11, 27.68], [-2.65, 3.46, 27.81], [-5.98, 2.83, 46.44], [-8.54, 3.65, 46.35], [-8.55, 2.04, 46.33], [-0.75, 2.85, 46.34], [-7.99, 4.7, 45.16], [-7.99, 0.98, 45.16], [-6.5, 0.11, 45.15], [-5.99, 2.84, 44.37], [-6.68, 1.55, 44.08], [-6.68, 4.13, 44.08], [-9.12, 0.11, 44.08], [-8.31, 4.13, 43.46], [-8.31, 1.56, 43.46], [-1.27, 2.84, 43.46], [-9.0, 2.84, 43.11], [-6.99, 0.99, 42.41], [-6.99, 4.69, 42.41], [-8.5, 0.11, 42.42], [-6.48, 1.97, 41.13], [-6.48, 3.71, 41.13], [-0.41, 0.12, 41.14], [-9.04, 2.84, 41.02], [-7.51, 0.11, 39.79], [-0.89, 0.98, 39.68], [-0.9, 4.7, 39.68], [-6.97, 2.84, 39.68], [-0.37, 1.96, 38.4], [-0.37, 3.73, 38.4], [-8.03, 2.84, 38.39], [-7.53, 0.11, 37.72], [-8.22, 4.29, 37.37], [-8.22, 1.4, 37.37], [-6.08, 0.12, 37.36], [-0.67, 1.4, 36.72], [-0.68, 4.29, 36.72], [-7.4, 2.84, 36.72], [-1.37, 0.12, 36.37], [-8.53, 3.72, 35.68], [-8.53, 1.96, 35.69], [-0.86, 2.84, 35.69], [-8.01, 4.7, 34.4], [-8.01, 0.98, 34.4], [-6.52, 0.12, 34.41], [-1.39, 0.12, 34.29], [-9.04, 2.84, 33.06], [-7.0, 0.98, 32.95], [-7.01, 4.7, 32.95], [-8.49, 0.11, 32.95], [-6.5, 1.96, 31.67], [-6.5, 3.72, 31.68], [-0.39, 0.12, 31.66], [-9.08, 2.84, 30.98], [-0.59, 1.55, 30.62], [-0.59, 4.13, 30.64], [-7.63, 2.84, 30.62], [-6.81, 1.39, 29.97], [-6.81, 4.29, 30.0], [-8.95, 0.11, 29.98], [-7.5, 0.11, 29.66], [-0.89, 0.99, 28.92], [-0.91, 4.67, 28.95], [-7.04, 2.84, 28.93], [-0.31, 1.74, 27.47], [-0.31, 3.86, 27.53], [-8.11, 2.86, 27.56], [-7.34, 5.26, 27.63]], "largest_force_eV_per_A": 0.056}, "notes_on_the_results": {"warnings": ["The slab of TiO₂ carries a field, by which its levels are put 0.14 eV lower at the interface than in its middle. The values are less sure for that.", "The slab of MgB₉N carries a field, by which its levels are put 0.21 eV lower at the interface than in its middle. The values are less sure for that.", "Alone, the slab of MgB₉N has states deep in its gap, as a face that isn't fully reconstructed does. Its bare levels, the dipole and the work may therefore be far from a real surface's, and so may the line-up where the crystals hardly bond.", "The joined cell has next to no gap in r²SCAN, so the offsets depend on how the states there are filled."]}, "run_times": ["structure search with the learned potential PET-MAD and D3 (228 atoms): 515 s on 16 vCPUs (Intel Xeon).", "r²SCAN+rVV10 potentials and edges of a bulk crystal in our DFT code, 2 runs (6 to 22 atoms): 4 s each on 16 vCPUs (AMD EPYC).", "HSE06 band edges of a bulk crystal in our DFT code, 2 runs (6 to 22 atoms): 6 to 10 s each on 16 vCPUs (AMD EPYC, Intel Xeon).", "r²SCAN+rVV10 relaxation of a slab in our DFT code, 3 runs (96 to 228 atoms): 65 to 924 s each on 16 vCPUs (AMD EPYC).", "r²SCAN+rVV10 single point of a slab in our DFT code, 3 runs (96 to 228 atoms): 30 to 164 s each on 16 vCPUs (AMD EPYC, Intel Xeon)."]}